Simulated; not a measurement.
{"formula": "MnZr6Cl15", "space_group": "Im-3m", "property": "band gap", "method": {"name": "HSE06, without phonons or spin–orbit coupling", "program": "dft", "known_error": "We have no test on such magnets, and in our tests on 44 magnetic insulators of 3d metals HSE06 missed the measured gap by 0.7 eV on average."}, "notes": ["The least direct gap is taken within one spin.", "HSE06's band edges were sought on its k-mesh, at points where the ground state's bands lie at or near their edges, and where its own levels pointed to a narrower gap. So a place that symmetry doesn't fix is usually taken from those bands, and is only rough.", "HSE06 can hold up moments and open a false gap in a compound that is really a metal, as many with one d electron or a mixed valence are.", "Coordinates of k are in the reciprocal axes of the conventional cell.", "The remaining notes are on the crystal's structure and ground state.", "Without a U, r²SCAN+rVV10 can turn an insulating oxide or halide with moments into a metal.", "r²SCAN+rVV10 can give a metal moments that are too large, or that the real one lacks, and can choose the wrong order."], "caution": "The crystal's structure or ground state is in some doubt; see the notes after the results.", "structure": {"cell": {"a": 10.191}, "sites": [["Mn", "2a", 0, 0, 0], ["Zr", "12e", 0.2403, 0, 0], ["Cl", "6b", 0, 0.5, 0.5], ["Cl", "24h", 0, 0.2498, 0.2498]], "relaxed_in": "r²SCAN+rVV10", "starting_structure": "a guess, made by putting other elements into another crystal's structure, and relaxing or resizing it with learned potentials"}, "values": {"band_gap_eV": 0.52, "gap_type": "indirect", "valence_top_at": "Γ", "conduction_bottom_at": "P", "least_direct_gap_eV": 0.82, "least_direct_gap_at": "near k = (0.5, 0, 0)", "sizes_of_the_largest_moments_within_atomic_spheres_μB": {"Mn": 0.48, "Zr": 0.17}}, "ground_state": {"method": "r²SCAN+rVV10", "program": "dft", "energy_above_hull_meV_per_atom": 41, "band_gap_eV": 0.0, "magnetic_order": "ferrimagnetic", "kind_of_order_is_decided_in_this_method": false}, "notes_on_the_results": {"notes": ["Both edges belong to the minority spin.", "The structure was relaxed as a metal's, since r²SCAN+rVV10 leaves it no gap.", "The remaining notes are on the crystal's structure and ground state.", "The magnetic order is undecided, since the lowest states are too close to rank with confidence.", "A distortion to a lower symmetry strains the crystal by up to 1.4% and shifts atoms by up to 0.04 Å, which is averaged out in the structure that is given."]}, "run_times": {"this_property": ["HSE06 single point with band energies, 2 runs (22 atoms, 3×3×3 k-mesh, spin-polarised): 49 s (bands at 5 k-points) and 61 s (bands at 6 k-points) on 16 vCPUs (AMD EPYC).", "PBEsol+U single point (22 atoms, 4 k-points, spin-polarised): 7 s on 4 vCPUs (AMD EPYC).", "HSE06 single point (22 atoms, 3×3×3 k-mesh, spin-polarised): 67 s on 16 vCPUs (Intel Xeon).", "Together these used 48 vCPU-minutes."]}}